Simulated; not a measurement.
{"property": "ideal shear strength", "host": "Ni3Sn4", "host_structure": "Ni3Sn4-type", "load": "shear on (0 0 1) along [0 1 0]", "series": ["Ideal strengths of Ni3Sn4-type Ni3Sn4", "The ideal strength of Ni3Sn4-type crystals in shear on (0 0 1) along [0 1 0]"], "definition": "The crystal's (0 0 1) planes, whose normal is z, are sheared evenly towards [0 1 0], which is x, with its atoms and the other five stresses relaxed. The ideal strength is the first peak of the true stress against the engineering strain, along a path that keeps the cell's periodicity and the symmetry that the load leaves. It is an upper bound for a crystal with no defects, and real ones usually fail far below it.", "method": "r²SCAN, PBEsol and RPBE each relaxed the crystal and followed its own path, in VASP 6.6.1 (a patched build), in a cell of 7 atoms with 768 k-points and Methfessel–Paxton smearing of 0.2 eV. All values are from plane waves to 600 eV and the PAW datasets Ni_sv_GW and Sn_d_GW. Stresses were corrected for the basis's Pulay stress. An optimiser of ours relaxed whatever the load's symmetry leaves free, until what was left should change the stress by about 1% or 0.02 GPa, though a point, even the peak, can be some 6% high where the crystal is about to give way. The highest point was then nudged, within that symmetry, and relaxed again more tightly. A fall of under 2% or 0.12 GPa isn't counted as a peak. The peak is the highest calculated point, so its strain can be off by half a step, and its stress can be about 2% low. The runs had no spin, and at the highest stress a start from parallel moments found no lower state. r²SCAN's path was tested near its highest stress, and further back if it was unstable there. The test took the phonons by finite displacements (Phonopy), at the 2 wavevectors of a supercell of 14 atoms with 152 k-points, and long waves in every direction from the elastic constants under that stress. It misses instabilities at other wavevectors, and any that has healed by that strain. Wavevectors are in the conventional cell's reciprocal vectors. There is no spin–orbit coupling, zero-point motion or temperature.", "known_errors": "On the cases calculated so far, the main method missed its check against published measurements, most of them taken from abstracts or at second hand: a crystal's lowest limit in shear differed from the stress at an indenter's first pop-in by 38% (1.9 GPa) at the median of 22 crystals, and was the higher in 12, and the order was right in 83% of the pairs whose measurements differ by over 30%. In a sample of cases, a finer k-mesh with less smearing moved most peaks by under 1%, but several metals' by up to 7%. Where a curve pauses, the mesh can also decide whether that pause counts as the first peak, and so change the value severalfold. Single points in a second code, our DFT code, on the same structures gave most peak stresses within 2%, and all over 1 GPa within 6%. A metal's first slope is less certain than its peak. ", "peak_stress_GPa": {"r2SCAN": 9.11, "PBEsol": 9.39, "RPBE": 7.29}, "agreement": "The methods span 2.1 GPa, or 24% of their mean size.", "strain_at_the_peak_percent": {"r2SCAN": 17.0, "PBEsol": 17.5, "RPBE": 17.5}, "how_the_path_ends": {"r2SCAN, PBEsol and RPBE": "The stress passes through a smooth peak."}, "earlier_instability": "In r²SCAN no tested phonon or long wave is clearly unstable at a strain of 16.3%, where the stress is 98% of its highest.", "peak_stress_over_modulus_under_this_load_r2SCAN": 0.136, "unstrained_crystal": {"space_group": "C2/m (12)", "conventional_cell_to_which_the_indices_refer": {"r2SCAN": {"a_ang": 12.177, "b_ang": 4.063, "c_ang": 5.204, "beta": 105.11}, "PBEsol": {"a_ang": 12.111, "b_ang": 4.037, "c_ang": 5.188, "beta": 105.26}, "RPBE": {"a_ang": 12.414, "b_ang": 4.141, "c_ang": 5.32, "beta": 105.04}}, "modulus_under_this_load_from_the_elastic_constants_r2SCAN_GPa": 67, "the_same_from_a_parabola_through_the_path's_first_three_points_r2SCAN_GPa": 67, "structure_r2SCAN": {"cell_ang": [[-2.032, -6.088, 0.0], [2.032, -6.088, 0.0], [0.0, 1.356, 5.024]], "atoms_ang": ["Ni 0.000 0.000 0.000", "Ni 0.000 -2.165 1.690", "Ni 0.000 -8.655 3.334", "Sn 0.000 -4.274 3.449", "Sn 0.000 -6.546 1.575", "Sn 0.000 -0.996 4.082", "Sn 0.000 -9.825 0.942"]}}, "path_r2SCAN": {"columns": ["strain_percent", "stress_GPa", "energy_meV_per_atom", "volume_change_percent", "strain_along_z_percent", "the_Ni–Ni_bond_that_stretches_most_ang"], "rows": ["0.0 | 0.0 | 0.0 | 0.0 | 0.0 | 2.644", "1.4 | 0.94 | 0.7 | 0.0 | 0.0 | 2.66", "3.5 | 2.33 | 4.5 | 0.1 | 0.0 | 2.686", "7.0 | 4.52 | 17.8 | 0.3 | 0.1 | 2.737", "10.5 | 6.51 | 39.3 | 0.7 | 0.1 | 2.8", "14.0 | 8.2 | 68.0 | 1.3 | 0.3 | 2.876", "16.3 | 8.96 | 90.4 | 1.7 | 0.4 | 2.959", "17.0 | 9.11 | 97.3 | 1.9 | 0.5 | 2.989", "17.5 | 9.04 | 102.6 | 2.0 | 0.6 | 3.043", "17.9 | 8.8 | 107.3 | 2.2 | 0.7 | 3.112", "18.4 | 5.57 | 110.7 | 3.4 | 1.3 | 3.49", "19.2 | 3.67 | 114.2 | 4.0 | 1.5 | 3.707", "21.0 | 2.67 | 119.8 | 4.3 | 1.5 | 3.867"]}, "tests_of_stability_r2SCAN": {"columns": ["strain_percent", "lowest_phonon", "stiffness_of_the_softest_long_wave_GPa"], "rows": ["16.3 | 1.73 THz at q = (0.5, 0.5, -0.5) | 12.1"]}, "path_PBEsol_strain_percent_and_stress_GPa": "0.0 0.0; 1.4 0.93; 3.5 2.33; 7.0 4.53; 10.5 6.55; 14.0 8.26; 17.5 9.39; 18.4 9.32; 18.8 4.85; 19.2 3.86; 21.0 2.42", "path_RPBE_strain_percent_and_stress_GPa": "0.0 0.0; 1.4 0.76; 3.5 1.89; 7.0 3.69; 10.5 5.3; 14.0 6.64; 16.3 7.21; 17.0 7.29; 17.5 7.29; 17.9 7.11; 18.4 3.42; 19.2 2.77; 21.0 1.89", "at_the_highest_stress_r2SCAN": {"space_group": "P-1 (2)", "stresses_xx_yy_zz_yz_xz_xy_GPa_tension_positive": [0.01, 0.01, 0.01, 0.0, 9.11, 0.0], "bonds_in_the_cell_with_their_lengths_unstrained_and_here_ang": ["1 Ni–Ni: 2.64 to 2.99", "2 Ni–Sn: 2.75 to 2.92", "2 Ni–Sn: 2.67 to 2.79", "2 Ni–Sn: 2.61 to 2.72", "1 Sn–Sn: 2.95 to 3.00", "2 Ni–Sn: 2.66 to 2.69", "2 Ni–Sn: 2.53 to 2.55", "4 more sets", "2 Ni–Sn: 2.66 to 2.59", "2 Ni–Sn: 2.61 to 2.53", "1 Ni–Ni: 2.64 to 2.50"], "structure": {"cell_ang": [[-2.228, -6.145, 0.0], [1.854, -6.145, 0.0], [0.896, 1.206, 5.048]], "atoms_ang": ["Ni 0.000 0.000 0.000", "Ni 0.190 -2.177 1.662", "Ni 0.332 -8.907 3.386", "Sn 0.583 -4.433 3.482", "Sn -0.061 -6.652 1.566", "Sn 0.642 -1.146 4.099", "Sn -0.120 -9.938 0.949"]}}, "run_times": ["r²SCAN relaxation of the crystal, in VASP (7 atoms): 3,149 s on 32 vCPUs (Intel Xeon).", "r²SCAN relaxations along the path, in VASP, 13 runs (7 atoms): 1,291 to 7,016 s each on 32 vCPUs (AMD EPYC, Intel Xeon).", "r²SCAN single point at the peak, and a trial of moments, in VASP (7 atoms): 2,595 s on 32 vCPUs (Intel Xeon).", "r²SCAN phonons and stiffness of the unstrained crystal, in VASP (21 atoms): 20,526 s on 32 vCPUs (Intel Xeon).", "r²SCAN phonons and stiffness of the strained crystal, in VASP (14 atoms): 25,316 s on 32 vCPUs (AMD EPYC).", "PBEsol relaxation of the crystal, in VASP (7 atoms): 519 s on 32 vCPUs (AMD EPYC).", "PBEsol relaxations along the path, in VASP, 7 runs (7 atoms): 1,001 to 2,974 s each on 32 vCPUs (AMD EPYC, Intel Xeon).", "RPBE relaxation of the crystal, in VASP (7 atoms): 741 s on 32 vCPUs (AMD EPYC).", "RPBE relaxations along the path, in VASP, 7 runs (7 atoms): 1,257 to 3,418 s each on 32 vCPUs (AMD EPYC, Intel Xeon)."]}